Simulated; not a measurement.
{"title": "Ordered monolayers of R–COOH (R = 11-aminoundecyl) on bare monoclinic HfO₂(001)", "method": "Plane-wave PAW DFT in VASP 6.6.1, at 0 K with no vibrations. rev-vdW-DF2 relaxed the structures, and r²SCAN+rVV10, optB88-vdW and BEEF-vdW are single points on those. The three vdW-DFs use VASP's recommended PAW datasets at 500 eV, and r²SCAN+rVV10 harder ones at 600 eV. The single points have real-space projectors, a dipole correction and on a metal a finer mesh of k-points than the relaxations. Smearing is Gaussian, of 0.15 eV on a metal and otherwise 0.03, and energies are extrapolated to none. At each density, rigid molecules with extended chains were packed from random starts, the learned potential PET-MAD-S with D3 relaxed and varied the best of those, and DFT relaxed the lowest few. The free molecule is the lowest of up to four conformers, with its chain extended. A second search on the potential began from the lowest arrangements of the heads and their protons that it had found with ethyl tails.", "known_errors": "This kind of calculation missed our marks against measured monolayers, each of which was compared at its measured density, or else at the one with the lowest energy per molecule. For 33 layers the change of work function was off by 0.5 to 0.6 eV (69 to 87%, by the functional), mostly too negative, which is about as poor as guessing one value. Only 8 of those were measured from a clean face, and there rev-vdW-DF2 was off by 0.4 eV (56%). The tilts of 22 were off by 23° (109%), mostly too large. The thicknesses of 13 were off by 18%, and the densities of 18 by 19%, both mostly too small. The energies are unchecked. A second, harder search of 55 random layers found a packing over 0.1 eV lower for 3 of them, by up to 0.3 eV (16%). It moved their changes of work function, which depend strongly on the packing, by about 0.14 eV (12%) on average, and by up to 1.6 eV. Finer k-points moved 16 layers' energies by at most 0.02 eV (0.3% on average). The layer is a perfect crystal with at most three molecules in its cell, on a flat face. So small a cell can space the heads unevenly, which overstates a layer's crowding. A real layer has disordered chains, domains and pinholes, and may rebuild the face, as thiolates do on Cu, Ag and Au by binding adatoms. The search started from the stated form of the head, with acidic protons free to move, so another form may be lower. No barrier to forming the layer, or to its falling apart, was calculated. The energies leave out the entropy that a gas loses on binding, and any solvent, so they don't by themselves say which density forms. ", "face": {"name": "bare monoclinic HfO₂(001)", "made": "The slab was cut from the bulk crystal, with 4 trilayers, of which the lowest is held. Its back is bare and relaxed. It keeps the lattice constants of r²SCAN+rVV10, and was relaxed again in each layer's own cell.", "reference": "In some cells the clean face takes another form, which in rev-vdW-DF2 lowers its energy by 0.26 eV per nm², and changes its work function by +0.32 eV. The energies and changes of work function all count from that form, whose gain per area and vacuum level are from runs in one such cell."}, "molecule": {"formula": "C₁₂H₂₅NO₂", "smiles": "OC(=O)CCCCCCCCCCCN", "R": "11-aminoundecyl"}, "equation": "R–COOH → RCOO* + H*", "notation": "* marks what is on the face, and a negative energy is downhill from the clean face and the gas. The H* is on one of the face's anions. A tilt is from the face's normal, and the thickness runs from the clean face's highest atom to each molecule's highest, both other than H, and is averaged over the cell's molecules. The change of work function is that of the vacuum level over the face, against that under the slab. It leaves out band bending.", "layers": [{"molecules_per_nm²": 3.79, "area_per_molecule_Å²": 26.4, "molecules_in_the_cell": 1, "k_points": "3×3", "energy_of_the_equation_per_molecule_eV": {"rev-vdW-DF2": -3.27, "r²SCAN+rVV10": -3.57, "optB88-vdW": -3.82, "BEEF-vdW": -2.51}, "energy_per_area_in_rev-vdW-DF2_eV_per_nm²": -12.4, "change_of_work_function_eV": {"rev-vdW-DF2": -3.1, "r²SCAN+rVV10": -3.17, "optB88-vdW": -3.11, "BEEF-vdW": -3.03}, "tilt_of_each_tail_degrees": [49], "thickness_Å": 11.2, "gauche_bonds_within_the_cell's_tails": 0, "each_molecule's_bonds_to_the_face_Å": ["O–Hf 2.22, O–Hf 2.33, O–Hf 2.47"], "packings_relaxed_with_the_potential": 236, "DFT's_other_packings_above_it_eV_per_molecule": [0.03, 0.05, 0.08], "notes_on_the_results": {"doubts": ["One of the face's O has moved by 0.8 Å under the layer, and the values include that change of the face."]}}, {"molecules_per_nm²": 2.53, "area_per_molecule_Å²": 39.6, "molecules_in_the_cell": 2, "k_points": "2×3", "energy_of_the_equation_per_molecule_eV": {"rev-vdW-DF2": -3.32, "r²SCAN+rVV10": -3.62, "optB88-vdW": -3.82, "BEEF-vdW": -2.75}, "energy_per_area_in_rev-vdW-DF2_eV_per_nm²": -8.4, "change_of_work_function_eV": {"rev-vdW-DF2": -1.77, "r²SCAN+rVV10": -1.8, "optB88-vdW": -1.77, "BEEF-vdW": -1.72}, "tilt_of_each_tail_degrees": [61, 64], "thickness_Å": 8.7, "gauche_bonds_within_the_cell's_tails": 0, "each_molecule's_bonds_to_the_face_Å": ["O–Hf 2.09, O–Hf 2.33", "O–Hf 2.09, O–Hf 2.22"], "packings_relaxed_with_the_potential": 433, "DFT's_other_packings_above_it_eV_per_molecule": [0.05, 0.06, 0.16, 0.25], "notes_on_the_results": {"doubts": ["One of the face's O has moved by 2.1 Å under the layer, and the values include that change of the face."]}}], "between_the_densities": {"molecules_per_nm²_with_the_lowest_energy_per_molecule": {"rev-vdW-DF2": 2.53, "r²SCAN+rVV10": 2.53, "optB88-vdW": 2.53, "BEEF-vdW": 2.53}, "one_density_is_within_0.05_eV_of_the_lowest_in_every_method": true, "energy_of_each_added_molecule_eV": {"from 2.53 to 3.79 per nm²": {"rev-vdW-DF2": -3.2, "r²SCAN+rVV10": -3.5, "optB88-vdW": -3.8, "BEEF-vdW": -2.0}}, "note": "An added molecule's energy is a small difference between two layers, which magnifies their errors several times."}, "structure_of_one_layer": {"molecules_per_nm²": 3.79, "cell_Å": [[5.089, 0.0, 0.0], [0.0, 5.184, 0.0], [0.0, 0.0, 48.0]], "atoms_Å": ["O 4.04 3.69 1.00 held", "O 1.29 1.03 1.26 held", "Hf 2.81 4.95 1.89 held", "Hf 0.11 2.40 2.10 held", "O 1.55 3.67 2.67 held", "O 3.63 1.30 3.00 held", "O 3.94 3.97 3.57", "O 0.87 1.61 4.00", "Hf 2.48 2.81 4.46", "Hf 4.75 0.22 4.83", "O 1.25 4.18 5.28", "O 3.18 1.30 5.75", "O 3.61 3.84 6.15", "O 0.42 0.95 6.69", "Hf 2.07 4.96 7.10", "Hf 4.31 2.37 7.47", "O 0.86 3.53 7.91", "O 2.76 1.31 8.38", "O 3.19 3.96 8.78", "O -0.01 1.58 9.33", "Hf 1.64 2.73 9.74", "Hf 3.96 0.16 10.13", "O 0.49 4.19 10.57", "O 2.14 0.94 10.88", "O 4.36 1.53 11.96", "C 3.88 2.68 12.15", "O 3.14 3.31 11.28", "C 4.13 3.43 13.44", "C 2.85 4.07 14.00", "C 3.12 5.01 15.17", "C 1.84 5.67 15.69", "C 2.08 6.65 16.84", "C 0.80 7.29 17.37", "C 1.03 8.26 18.53", "C -0.27 8.89 19.04", "C -0.07 9.86 20.20", "C -1.38 10.50 20.66", "C -1.21 11.47 21.82", "N -2.49 12.13 22.12", "H 4.86 4.22 13.20", "H 4.60 2.75 14.16", "H 2.36 4.64 13.19", "H 2.14 3.28 14.30", "H 3.60 4.45 16.00", "H 3.84 5.79 14.86", "H 1.35 6.21 14.85", "H 1.12 4.89 16.01", "H 2.59 6.11 17.67", "H 2.78 7.44 16.52", "H 0.10 6.49 17.69", "H 0.29 7.82 16.54", "H 1.53 7.73 19.36", "H 1.72 9.06 18.21", "H -0.77 9.42 18.20", "H -0.97 8.09 19.35", "H 0.41 9.32 21.04", "H 0.64 10.66 19.90", "H -2.09 9.70 20.94", "H -1.84 11.04 19.82", "H -0.79 10.92 22.69", "H -0.48 12.25 21.55", "H -3.21 11.43 22.33", "H -2.41 12.73 22.95", "H 1.44 5.38 10.86"]}, "run_times": ["rev-vdW-DF2 relaxation of a molecule in VASP, with the learned potential PET-MAD-S choosing the steps, 4 runs (40 atoms): 413 to 710 s each on 32 vCPUs (AMD EPYC).", "single points of a molecule in VASP, in rev-vdW-DF2, optB88-vdW, BEEF-vdW (40 atoms): 403 s on 32 vCPUs (AMD EPYC).", "single points of a molecule in VASP, in r²SCAN+rVV10 (40 atoms): 437 s on 32 vCPUs (AMD EPYC).", "search over packings with the learned potential PET-MAD-S and D3, 7 runs (35 to 64 atoms): 197 to 572 s each on 16 vCPUs (AMD EPYC, Intel Xeon).", "rev-vdW-DF2 relaxation in VASP, with the learned potential PET-MAD-S choosing the steps, 11 runs (64 to 152 atoms): 236 to 2,084 s each on 32 vCPUs (AMD EPYC, Intel Xeon).", "rev-vdW-DF2 relaxation in VASP, with the learned potential PET-MAD-S choosing the steps, 2 runs (24 atoms): 178 to 604 s each on 16 vCPUs (AMD EPYC, Intel Xeon).", "single points in VASP, in rev-vdW-DF2, optB88-vdW, BEEF-vdW, 3 runs (64 to 152 atoms): 249 to 2,201 s each on 32 vCPUs (AMD EPYC, Intel Xeon).", "single points in VASP, in r²SCAN+rVV10, 4 runs (24 to 152 atoms): 299 to 5,187 s each on 32 vCPUs (AMD EPYC).", "single points in VASP, in rev-vdW-DF2, with spin, 2 runs (64 to 152 atoms): 238 to 1,765 s each on 32 vCPUs (AMD EPYC).", "single points in VASP, in rev-vdW-DF2, optB88-vdW, BEEF-vdW (24 atoms): 341 s on 16 vCPUs (AMD EPYC).", "search over packings with the learned potential PET-MAD-S and D3, 7 runs (94 to 152 atoms): 722 to 1,897 s each on 32 vCPUs (AMD EPYC, Intel Xeon)."]}